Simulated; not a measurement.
{"material": "Fm-3m MgO(100) on F-43m BP(100)", "family": "junctions of semiconductors and insulators", "design": {"substrate": "BP", "film": "MgO", "fit": 1}, "method": "One abrupt interface between two stoichiometric slabs in vacuum, at 0 K, with the film strained to the substrate. Indices are on the axes of each space group's standard setting. Each crystal was relaxed beforehand in r²SCAN+rVV10 in VASP. The learned potential PET-MAD ranked its faces and endings, and with D3 chose the arrangement, and but for magnetic metals and some other magnets set the film's thinning and inner displacements and each slab's far face, which DFT holds as they are. r²SCAN+rVV10 in our DFT code (PAW, 480 eV, dipole correction) relaxed up to 6 Å on each side of the interface, and the same atoms of each slab alone, for up to three pairs of endings. The values are those of the pair with the highest work of separation less the cost of its two cuts, which is the potential's less what the bare slabs gain in DFT. That pair's bare substrate is then looked up in a table, made once beforehand, of the slabs that this library's calculations relaxed for the same cut of that face. The lowest in the same cell and on the same k-mesh is taken, unless one on another mesh, or in a smaller cell that tiles this one, is clearly lower. Any with more paired anions is passed over. The table's slab is run as it stands, in this cell and on this k-mesh, and here it's 0.89 J/m² lower than the search's own. So the work of separation, the substrate's bare levels and the dipole are that slab's. The bare film is the search's own, and may not be its lowest. The film is then joined to that slab again, as it is wherever under 0.5 J/m² of work is left. On that build the new cell ends 0.78 J/m² below the first, so it's reported, and its positions from the learned potential are that placing's. The single points of both bare slabs are then that build's too, as are the bulk runs that line the slabs up. HSE06's edges are from an earlier build, and keep the places that they have there against the middle of r²SCAN+rVV10's gap. Band edges are those of the unstrained bulk crystals in HSE06, plus any spin–orbit shift, lined up by the atoms' potentials in each slab's middle, and followed to the interface along any field there.", "check_against_measurements": {"summary": "The valence offsets were compared with published measurements on 103 pairs, whatever face was measured, and the conduction offsets on 40, many of them derived from measured gaps. They were 0.91 and 0.93 eV off (root mean square). Half of the valence offsets were within 0.38 eV, but 19 missed by over 1 eV, and the worst by 3.9 eV. Sorted afterwards, those with a face that is said to be made neutral by a partly filled plane, or with a warning of a field, did no better than predicting no change, and those with a gap of over 6 eV were about 1.2 eV off. The work and the dipole are unchecked. About a fifth of the library was added after this comparison: most of its magnets, ordered alloys and semimetals, every crystal of over 24 atoms, and those with Pr, Nd or a noble gas.", "properties": {"valence offset": {"bar": "missed, with a mean error in a change of 0.92 eV, against a bar of 0.35 and 1.76 for predicting no change", "least_change_taken_as_resolved": "0.95 eV"}, "conduction offset": {"bar": "missed, with a mean error in a change of 0.70 eV, against a bar of 0.35 and 1.42 for predicting no change", "least_change_taken_as_resolved": "0.95 eV"}}}, "known_limit": "Our DFT code often warns that a k-mesh, which is shifted off Γ, lacks the crystal's symmetry. For 107 bulk crystals with that warning, the HSE06 gaps were within 0.1 eV of VASP's. Its effect on the slabs is untested.", "warnings": ["Nothing tests how far the two crystals would react in time, or whether this interface could be grown. Other faces, endings or oxygen contents can give very different values."], "caution": "Some of these results are doubtful; see the notes after them.", "substrate": {"formula": "BP", "space_group": "F-43m", "lattice_lengths_A": [4.527, 4.527, 4.527], "face": "(100)", "cells_in_the_ending": 2, "outer_planes_before_relaxing": "B, P₂ at 1.1 Å, B₂ at 2.3 Å", "on_the_relaxed_bare_face": "each element's outermost atom lies at a depth of 0.0 Å for B and 0.7 Å for P", "hse06_gap_eV": 1.95, "r2scan_rvv10_gap_without_spin_orbit_coupling_eV": 1.38, "spin_orbit_coupling_included": false, "bare_ionisation_energy_eV": 5.5, "bare_electron_affinity_eV": 3.55}, "film": {"formula": "MgO", "space_group": "Fm-3m", "lattice_lengths_A": [4.185, 4.185, 4.185], "face": "(100)", "cells_in_the_ending": 1, "outer_planes_before_relaxing": "MgO, MgO at 2.1 Å", "on_the_relaxed_bare_face": "each element's outermost atom lies at a depth of 0.0 Å for O and 0.0 Å for Mg", "note": "The lattice lengths are the unstrained crystal's, and the bare levels the strained film's.", "hse06_gap_eV": 6.69, "r2scan_rvv10_gap_without_spin_orbit_coupling_eV": 5.79, "spin_orbit_coupling_included": false, "bare_ionisation_energy_eV": 6.12, "bare_electron_affinity_eV": -0.57}, "fit": "5 cells of MgO(100) on 4 of BP(100), with [031] along [01-1], in 41.0 Å² and 170 atoms; the film is strained by −3.2% and −3.2% in the plane and +2.1% along its normal", "values": {"valence_offset_eV": -3.3, "conduction_offset_eV": 1.45, "work_of_separation_J_per_m2": null, "shortest_distance_across_A": 1.56, "interface_dipole_eV": -2.67, "alignment": "straddling (type I), with the lower conduction edge in BP and the higher valence edge in BP"}, "standard_errors": {}, "definitions": {"valence_offset_eV": "The film's valence edge less the substrate's.", "conduction_offset_eV": "The film's conduction edge less the substrate's.", "work_of_separation_J_per_m2": "The energy to part the interface into two relaxed slabs, with the film still strained.", "shortest_distance_across_A": "The shortest distance between an atom of the substrate and one of the film.", "interface_dipole_eV": "How far joining raises the film's levels against the substrate's, from where a common vacuum level puts them."}, "search": ["BP(100) is made neutral by a partly filled outer plane, and ends, before relaxing and in 2 cells of its face, in B, P₂ at 1.1 Å, B₂ at 2.3 Å", "MgO ends, before relaxing and in one cell of its face, in MgO, MgO at 2.1 Å"], "other_endings": null, "bonding": "shortest distance across 1.56 Å (O–B, the film's atom first); contacts within 1.17 times their covalent radii and 0.7 Å of both atoms' shortest: O–B 4.9 per nm² at 1.56–1.58 Å, Mg–P 4.9 per nm² at 2.72–2.74 Å", "structure": {"cell_A": [[0.0, 6.402, 0.0], [-6.402, 0.0, 0.0], [0.0, 0.0, 56.0]], "symbols": "B P P B B P P B B P P B B P P B B P P B B P P B B P P B B P P B B P P B B P P B B P P B B P P B B P P B B P P B B P P B B P P B B P P B B P P B B P P B B P P B Mg O Mg O Mg O Mg O Mg O Mg O Mg O Mg O Mg O Mg O Mg O Mg O Mg O Mg O Mg O Mg O Mg O Mg O Mg O Mg O Mg O Mg O Mg O Mg O Mg O Mg O Mg O Mg O Mg O Mg O Mg O Mg O Mg O Mg O Mg O Mg O Mg O Mg O Mg O Mg O Mg O Mg O Mg O Mg O Mg O", "substrate_atoms": 80, "positions_from_the_learned_potential_A": [[-0.01, 6.4, 7.52], [-6.4, 4.65, 7.79], [-0.0, 1.74, 7.79], [-1.6, 4.8, 8.99], [-1.6, 1.6, 8.99], [-1.6, 3.2, 10.13], [-4.8, 3.2, 10.13], [-6.4, 6.4, 11.26], [-6.4, 3.2, 11.26], [-0.0, 4.8, 12.39], [-0.0, 1.6, 12.39], [-1.6, 4.8, 13.52], [-1.6, 1.6, 13.52], [-1.6, 3.2, 14.65], [-4.8, 3.2, 14.65], [-3.2, 3.2, 15.78], [0.0, 3.2, 15.78], [0.0, 4.8, 16.92], [0.0, 1.6, 16.92], [-4.8, 1.6, 18.05], [-1.6, 1.6, 18.05], [-1.6, 3.2, 19.18], [-4.8, 3.2, 19.18], [0.0, 0.0, 20.31], [0.0, 3.2, 20.31], [0.0, 4.8, 21.44], [0.0, 1.6, 21.44], [-1.6, 4.8, 22.57], [-1.6, 1.6, 22.57], [-1.6, 3.21, 23.71], [-4.8, 3.21, 23.71], [-6.4, 6.39, 24.85], [-6.4, 3.21, 24.84], [-6.4, 4.8, 26.01], [-6.4, 1.6, 25.94], [-4.78, 1.6, 27.09], [-4.82, 4.8, 27.19], [-1.63, 3.17, 28.28], [-4.77, 3.17, 28.28], [-6.4, 2.45, 28.94], [-3.21, 3.2, 7.52], [-3.2, 1.45, 7.79], [-3.2, 4.94, 7.79], [-4.8, 1.6, 8.99], [-4.8, 4.8, 8.99], [-4.8, 6.4, 10.13], [-1.6, 6.4, 10.13], [-3.2, 3.2, 11.26], [-3.2, 0.0, 11.26], [-3.2, 1.6, 12.39], [-3.2, 4.8, 12.39], [-4.8, 1.6, 13.52], [-4.8, 4.8, 13.52], [-4.8, 0.0, 14.65], [-1.6, 0.0, 14.65], [0.0, 0.0, 15.78], [-3.2, 0.0, 15.78], [-3.2, 1.6, 16.92], [-3.2, 4.8, 16.92], [-1.6, 4.8, 18.05], [-4.8, 4.8, 18.05], [-4.8, 0.0, 19.18], [-1.6, 0.0, 19.18], [-3.2, 3.2, 20.31], [-3.2, 0.0, 20.31], [-3.2, 1.6, 21.44], [-3.2, 4.8, 21.44], [-4.8, 1.6, 22.57], [-4.8, 4.8, 22.57], [-4.8, 6.39, 23.71], [-1.6, 6.39, 23.71], [-3.2, 3.21, 24.85], [-3.2, 6.39, 24.85], [-3.2, 1.6, 25.94], [-3.2, 4.8, 26.03], [-1.58, 4.8, 27.19], [-1.62, 1.6, 27.09], [-4.77, 0.03, 28.28], [-1.63, 0.03, 28.28], [-6.4, 0.75, 28.94], [-1.32, 0.93, 48.47], [-3.24, 1.57, 48.48], [-3.24, 1.57, 46.34], [-1.32, 0.93, 46.32], [-5.16, 2.21, 44.21], [-3.24, 1.57, 44.19], [-3.24, 1.57, 42.07], [-3.88, 6.05, 42.07], [-1.32, 0.93, 39.94], [-3.24, 1.57, 39.94], [-3.24, 1.57, 37.8], [-2.6, 3.49, 37.8], [-1.32, 0.93, 35.66], [-3.24, 1.57, 35.66], [-3.24, 1.57, 33.51], [-1.32, 0.93, 33.52], [-1.32, 0.93, 31.38], [-3.24, 1.57, 31.35], [-3.88, 6.05, 48.47], [-5.8, 0.29, 48.48], [-5.8, 0.29, 46.34], [-3.88, 6.05, 46.32], [-1.32, 0.93, 44.21], [-5.8, 0.29, 44.19], [-5.8, 0.29, 42.07], [-0.04, 4.77, 42.07], [-3.88, 6.05, 39.94], [-5.8, 0.29, 39.94], [-5.8, 0.29, 37.8], [-5.16, 2.21, 37.8], [-3.88, 6.05, 35.66], [-5.8, 0.29, 35.66], [-5.8, 0.29, 33.51], [-3.88, 6.05, 33.52], [-3.88, 6.05, 31.38], [-5.8, 0.29, 31.35], [-2.6, 3.49, 48.47], [-4.52, 4.13, 48.48], [-4.52, 4.13, 46.34], [-2.6, 3.49, 46.32], [-0.04, 4.77, 44.21], [-4.52, 4.13, 44.19], [-4.52, 4.13, 42.07], [-5.16, 2.21, 42.07], [-2.6, 3.49, 39.94], [-4.52, 4.13, 39.94], [-4.52, 4.13, 37.8], [-3.88, 6.05, 37.8], [-2.6, 3.49, 35.66], [-4.52, 4.13, 35.66], [-4.52, 4.13, 33.51], [-2.6, 3.49, 33.52], [-2.6, 3.49, 31.38], [-4.52, 4.13, 31.35], [-5.16, 2.21, 48.47], [-0.68, 2.85, 48.48], [-0.68, 2.85, 46.34], [-5.16, 2.21, 46.32], [-2.6, 3.49, 44.21], [-0.68, 2.85, 44.19], [-0.68, 2.85, 42.07], [-1.32, 0.93, 42.07], [-5.16, 2.21, 39.94], [-0.68, 2.85, 39.94], [-0.68, 2.85, 37.8], [-0.04, 4.77, 37.8], [-5.16, 2.21, 35.66], [-0.68, 2.85, 35.66], [-0.68, 2.85, 33.51], [-5.16, 2.21, 33.52], [-5.16, 2.21, 31.38], [-0.68, 2.85, 31.35], [-0.04, 4.77, 48.47], [-1.96, 5.41, 48.48], [-1.96, 5.41, 46.34], [-0.04, 4.77, 46.32], [-3.88, 6.05, 44.21], [-1.96, 5.41, 44.19], [-1.96, 5.41, 42.07], [-2.6, 3.49, 42.07], [-0.04, 4.77, 39.94], [-1.96, 5.41, 39.94], [-1.96, 5.41, 37.8], [-1.32, 0.93, 37.8], [-0.04, 4.77, 35.66], [-1.96, 5.41, 35.66], [-1.96, 5.41, 33.51], [-0.04, 4.77, 33.52], [-0.04, 4.77, 31.38], [-1.96, 5.41, 31.35]], "relaxed_positions_A": [[-0.01, 6.4, 7.52], [-6.4, 4.65, 7.79], [-0.0, 1.74, 7.79], [-1.6, 4.8, 8.99], [-1.6, 1.6, 8.99], [-1.6, 3.2, 10.13], [-4.8, 3.2, 10.13], [-6.4, 6.4, 11.26], [-6.4, 3.2, 11.26], [0.0, 4.8, 12.39], [0.0, 1.6, 12.39], [-1.6, 4.8, 13.52], [-1.6, 1.6, 13.52], [-1.6, 3.2, 14.65], [-4.8, 3.2, 14.65], [-3.2, 3.2, 15.78], [0.0, 3.2, 15.78], [0.0, 4.8, 16.92], [0.0, 1.6, 16.92], [-4.8, 1.6, 18.05], [-1.6, 1.6, 18.05], [-1.6, 3.2, 19.18], [-4.8, 3.2, 19.18], [0.0, 0.0, 20.31], [0.0, 3.2, 20.31], [0.0, 4.8, 21.44], [0.0, 1.6, 21.44], [-1.6, 4.8, 22.57], [-1.6, 1.6, 22.57], [-1.6, 3.21, 23.71], [-4.79, 3.21, 23.71], [-6.4, 6.4, 24.84], [-6.4, 3.21, 24.84], [-6.4, 4.81, 25.99], [-6.4, 1.6, 25.94], [-4.78, 1.63, 27.07], [-4.84, 4.8, 27.2], [-1.66, 3.15, 28.21], [-4.88, 3.15, 28.3], [-6.58, 2.51, 29.33], [-3.21, 3.2, 7.52], [-3.2, 1.45, 7.79], [-3.2, 4.94, 7.79], [-4.8, 1.6, 8.99], [-4.8, 4.8, 8.99], [-4.8, 6.4, 10.13], [-1.6, 6.4, 10.13], [-3.2, 3.2, 11.26], [-3.2, 0.0, 11.26], [-3.2, 1.6, 12.39], [-3.2, 4.8, 12.39], [-4.8, 1.6, 13.52], [-4.8, 4.8, 13.52], [-4.8, 0.0, 14.65], [-1.6, 0.0, 14.65], [0.0, 0.0, 15.78], [-3.2, 0.0, 15.78], [-3.2, 1.6, 16.92], [-3.2, 4.8, 16.92], [-1.6, 4.8, 18.05], [-4.8, 4.8, 18.05], [-4.8, 0.0, 19.18], [-1.6, 0.0, 19.18], [-3.2, 3.2, 20.31], [-3.2, 0.0, 20.31], [-3.2, 1.6, 21.44], [-3.2, 4.8, 21.44], [-4.8, 1.6, 22.57], [-4.8, 4.8, 22.57], [-4.8, 6.39, 23.71], [-1.61, 6.39, 23.71], [-3.19, 3.22, 24.85], [-3.21, 6.39, 24.85], [-3.2, 1.6, 25.94], [-3.2, 4.81, 26.04], [-1.56, 4.82, 27.19], [-1.62, 1.58, 27.07], [-4.75, 0.07, 28.21], [-1.52, 0.07, 28.3], [-6.23, 0.72, 29.33], [-1.28, 0.96, 48.23], [-3.2, 1.6, 48.24], [-3.2, 1.6, 46.1], [-1.28, 0.96, 46.08], [-5.12, 2.24, 43.97], [-3.2, 1.6, 43.95], [-3.21, 1.6, 41.83], [-3.85, 6.08, 41.83], [-1.29, 0.96, 39.69], [-3.21, 1.6, 39.69], [-3.21, 1.6, 37.55], [-2.57, 3.52, 37.55], [-1.3, 0.95, 35.42], [-3.21, 1.6, 35.41], [-3.2, 1.6, 33.23], [-1.26, 0.96, 33.21], [-1.39, 0.91, 31.12], [-3.2, 1.6, 31.15], [-3.84, 6.08, 48.23], [-5.76, 0.32, 48.24], [-5.76, 0.32, 46.1], [-3.84, 6.08, 46.08], [-1.28, 0.96, 43.97], [-5.77, 0.32, 43.95], [-5.77, 0.32, 41.83], [-0.01, 4.8, 41.83], [-3.85, 6.08, 39.69], [-5.77, 0.32, 39.69], [-5.77, 0.32, 37.55], [-5.13, 2.24, 37.55], [-3.84, 6.08, 35.4], [-5.77, 0.32, 35.41], [-5.76, 0.31, 33.33], [-3.86, 6.1, 33.3], [-3.79, 6.08, 30.74], [-5.89, 0.33, 30.82], [-2.56, 3.52, 48.23], [-4.48, 4.16, 48.24], [-4.48, 4.16, 46.1], [-2.56, 3.52, 46.08], [-0.0, 4.8, 43.97], [-4.48, 4.16, 43.95], [-4.49, 4.16, 41.83], [-5.13, 2.24, 41.83], [-2.57, 3.52, 39.69], [-4.49, 4.16, 39.69], [-4.49, 4.16, 37.55], [-3.85, 6.08, 37.55], [-2.57, 3.52, 35.4], [-4.49, 4.16, 35.41], [-4.45, 4.18, 33.2], [-2.55, 3.49, 33.31], [-2.62, 3.52, 30.73], [-4.49, 4.23, 31.15], [-5.12, 2.24, 48.23], [-0.64, 2.88, 48.24], [-0.64, 2.88, 46.1], [-5.12, 2.24, 46.08], [-2.56, 3.52, 43.97], [-0.64, 2.88, 43.95], [-0.65, 2.88, 41.83], [-1.29, 0.96, 41.83], [-5.13, 2.24, 39.69], [-0.65, 2.88, 39.69], [-0.65, 2.88, 37.55], [-0.01, 4.8, 37.55], [-5.12, 2.24, 35.41], [-0.64, 2.87, 35.41], [-0.65, 2.88, 33.32], [-5.15, 2.23, 33.21], [-5.02, 2.28, 31.12], [-0.52, 2.86, 30.82], [-0.0, 4.8, 48.23], [-1.92, 5.44, 48.24], [-1.92, 5.44, 46.1], [-0.0, 4.8, 46.08], [-3.84, 6.08, 43.97], [-1.92, 5.44, 43.95], [-1.93, 5.44, 41.83], [-2.57, 3.52, 41.83], [-0.01, 4.8, 39.69], [-1.93, 5.44, 39.69], [-1.93, 5.44, 37.55], [-1.29, 0.96, 37.55], [-0.0, 4.8, 35.41], [-1.92, 5.44, 35.41], [-1.96, 5.41, 33.2], [-0.0, 4.8, 33.21], [-0.0, 4.8, 31.09], [-1.93, 5.36, 31.15]], "largest_force_eV_per_A": 0.15}, "notes_on_the_results": {"warnings": ["Alone, the slab of BP has states deep in its gap, as a face that isn't fully reconstructed does. Its bare levels, the dipole and the work may therefore be far from a real surface's, and so may the line-up where the crystals hardly bond.", "The joined cell has next to no gap in r²SCAN, so the offsets depend on how the states there are filled.", "The joined cell has rearranged, moving an atom of B in BP by 3.1 Å, and another search could end elsewhere.", "Alone, the slab of BP has rearranged, moving an atom of B by 3.3 Å, much as in the joined cell. Its bare levels are that slab's, and the work is measured against it.", "The comparison with measurements had each search's own bare slabs and joined cell, so it doesn't test a work that is found this way."], "why_null": "Values of work_of_separation_J_per_m2 and other_endings that aren't known to be sound are left out."}, "run_times": ["structure search with the learned potential PET-MAD and D3 (170 atoms): 252 s on 16 vCPUs (Intel Xeon).", "r²SCAN+rVV10 potentials and edges of a bulk crystal in our DFT code, 2 runs (2 atoms): 6 s each on 16 vCPUs (Intel Xeon).", "HSE06 band edges of a bulk crystal in our DFT code, 2 runs (2 atoms): 4 to 7 s each on 16 vCPUs (AMD EPYC, Intel Xeon).", "r²SCAN+rVV10 relaxation of a slab in our DFT code, 5 runs (80 to 170 atoms): 108 to 990 s each on 16 vCPUs (AMD EPYC, Intel Xeon).", "r²SCAN+rVV10 single point of a slab in our DFT code, 5 runs (80 to 170 atoms): 24 to 228 s each on 16 vCPUs (AMD EPYC, Intel Xeon).", "r²SCAN+rVV10 single point of the table's slab in our DFT code (80 atoms): 71 s on 16 vCPUs (Intel Xeon).", "r²SCAN+rVV10 single point of a slab in our DFT code, 2 runs (170 atoms): 237 to 247 s each on 16 vCPUs (Intel Xeon).", "r²SCAN+rVV10 single point of a slab in our DFT code, 2 runs (80 to 90 atoms): 64 to 100 s each on 8 vCPUs (AMD EPYC, Intel Xeon).", "potentials and band edges of a bulk crystal in our DFT code, in r²SCAN+rVV10, 2 runs (2 atoms): 6 to 11 s each on 16 vCPUs (AMD EPYC, Intel Xeon).", "search of a film's placings with the learned potential PET-MAD and D3 (170 atoms): 109 s on 16 vCPUs (AMD EPYC).", "r²SCAN+rVV10 relaxation of a slab in our DFT code (170 atoms): 4,011 s on 16 vCPUs (Intel Xeon).", "HSE06 band edges of BP, at listed points and over the zone, in our DFT code (2 atoms): 7 s on 16 vCPUs (AMD EPYC).", "HSE06 band edges of MgO, at listed points and over the zone, in our DFT code (2 atoms): 10 s on 16 vCPUs (Intel Xeon)."]}